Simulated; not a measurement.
{"series": "Pairs of As on a site of Si with a defect on a site of Si in 4H-SiC, at the charge +2", "what_changes": "the partner", "about": "These values are gathered from the members' own records, and the series may have further members that aren't given here. A pair of members is compared in the methods that have both. The methods disagree on it if two put it in opposite orders, each by more than any stated margin, and it's otherwise too close to tell if one is within that margin. Signs are counted likewise. A percentage is null where the mean size is within the margin. Agreement between methods doesn't show that they're right.", "quantities": [{"quantity": "the relaxation volume with the Fermi level tied to the conduction band's edge, in Å³", "methods_and_checks": ["Plane-wave PAW DFT, from supercells' stresses, with each method on its own lattice. Against measurements, and as a share of their mean size, HSE06 missed the volumes of 12 dopants in Si, Ge, GaAs and diamond by 20% on average, the pressure shifts of 16 levels in Si, Ge, GaAs and InP by 19%, and the traceless dipoles of 6 defects in Si and diamond by 26%, with every clear sign right. Most of those levels' shifts are largely the band's own. No other host was checked, and so no oxide or nitride."], "members": [{"member": "P on a site of Si", "note": "In the search this pair lay above its separated parts at every Fermi level, so it isn't bound, and would last only while they can't move.", "HSE06": 0.2, "DD-r²SCAN": 0.5, "r²SCAN": 0.6}, {"member": "vanadium on a site of Si", "note": "In the search this pair lay above its separated parts at every Fermi level, so it isn't bound, and would last only while they can't move.", "HSE06": 4.7, "DD-r²SCAN": 5.0, "r²SCAN": 5.3}], "agreement": {"margin": 0.7, "all methods": {"on_each_member's_sign": {"agree": 1, "disagree": 0, "too_close_to_tell": 1}, "on_each_pair's_order": {"agree": 1, "disagree": 0}}, "DD-r²SCAN against HSE06": {"on_each_member's_sign": {"agree": 1, "disagree": 0, "too_close_to_tell": 1}, "on_each_pair's_order": {"agree": 1, "disagree": 0}, "mean_difference": 0.3, "mean_absolute_difference_as_percent_of_the_mean_size": 12.2, "mean_absolute_difference_in_changes_between_members_as_percent_of_their_mean_size": 0.0}, "r²SCAN against HSE06": {"on_each_member's_sign": {"agree": 1, "disagree": 0, "too_close_to_tell": 1}, "on_each_pair's_order": {"agree": 1, "disagree": 0}, "mean_difference": 0.5, "mean_absolute_difference_as_percent_of_the_mean_size": 20.4, "mean_absolute_difference_in_changes_between_members_as_percent_of_their_mean_size": 4.4}}}]}